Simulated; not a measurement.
{"material": "F-43m AlP(110) on Pnma LaRhO₃(100)", "family": "junctions of semiconductors and insulators", "design": {"substrate": "LaRhO3", "film": "AlP", "fit": 1}, "method": "One abrupt interface between two stoichiometric slabs in vacuum, at 0 K, with the film strained to the substrate. Indices are on the axes of each space group's standard setting. Each crystal was relaxed beforehand in r²SCAN+rVV10 in VASP. The learned potential PET-MAD ranked its faces and endings, and with D3 chose the arrangement, and but for magnetic metals and some other magnets set the film's thinning and inner displacements and each slab's far face, which DFT holds as they are. r²SCAN+rVV10 in our DFT code (PAW, 480 eV, dipole correction) relaxed up to 6 Å on each side of the interface, and the same atoms of each slab alone, for up to three pairs of endings. The values are those of the pair with the highest work of separation less the cost of its two cuts, which is the potential's less what the bare slabs gain in DFT. Band edges are those of the unstrained bulk crystals in HSE06, plus any spin–orbit shift from r²SCAN in VASP, lined up by the atoms' potentials in each slab's middle, and followed to the interface along any field there.", "check_against_measurements": {"summary": "The valence offsets were compared with published measurements on 103 pairs, whatever face was measured, and the conduction offsets on 40, many of them derived from measured gaps. They were 0.91 and 0.93 eV off (root mean square). Half of the valence offsets were within 0.38 eV, but 19 missed by over 1 eV, and the worst by 3.9 eV. Sorted afterwards, those with a face that is said to be made neutral by a partly filled plane, or with a warning of a field, did no better than predicting no change, and those with a gap of over 6 eV were about 1.2 eV off. The work and the dipole are unchecked. About a fifth of the library was added after this comparison: most of its magnets, ordered alloys and semimetals, every crystal of over 24 atoms, and those with Pr, Nd or a noble gas.", "properties": {"valence offset": {"bar": "missed, with a mean error in a change of 0.92 eV, against a bar of 0.35 and 1.76 for predicting no change", "least_change_taken_as_resolved": "0.95 eV"}, "conduction offset": {"bar": "missed, with a mean error in a change of 0.70 eV, against a bar of 0.35 and 1.42 for predicting no change", "least_change_taken_as_resolved": "0.95 eV"}}}, "known_limit": "Our DFT code often warns that a k-mesh, which is shifted off Γ, lacks the crystal's symmetry. For 107 bulk crystals with that warning, the HSE06 gaps were within 0.1 eV of VASP's. Its effect on the slabs is untested.", "warnings": ["Nothing tests how far the two crystals would react in time, or whether this interface could be grown. Other faces, endings or oxygen contents can give very different values."], "caution": "Some of these results are doubtful; see the notes after them.", "substrate": {"formula": "LaRhO3", "space_group": "Pnma", "lattice_lengths_A": [5.721, 7.881, 5.514], "face": "(100)", "cells_in_the_ending": 1, "outer_planes_before_relaxing": "O₂, LaO at 0.9 Å, Rh₂O at 1.2 Å, La at 1.5 Å", "on_the_relaxed_bare_face": "each element's outermost atom lies at a depth of 0.0 Å for O, 0.6 Å for La and 1.0 Å for Rh", "hse06_gap_eV": 2.15, "r2scan_rvv10_gap_without_spin_orbit_coupling_eV": 0.87, "spin_orbit_coupling_included": true, "bare_ionisation_energy_eV": 5.56, "bare_electron_affinity_eV": 3.41}, "film": {"formula": "AlP", "space_group": "F-43m", "lattice_lengths_A": [5.464, 5.464, 5.464], "face": "(110)", "cells_in_the_ending": 1, "outer_planes_before_relaxing": "AlP, AlP at 1.9 Å", "on_the_relaxed_bare_face": "each element's outermost atom lies at a depth of 0.0 Å for P and 0.6 Å for Al", "note": "The lattice lengths are the unstrained crystal's, and the bare levels the strained film's.", "hse06_gap_eV": 2.27, "r2scan_rvv10_gap_without_spin_orbit_coupling_eV": 1.86, "spin_orbit_coupling_included": false, "bare_ionisation_energy_eV": 6.37, "bare_electron_affinity_eV": 4.1}, "fit": "2 cells of AlP(110) on 1 of LaRhO₃(100), with [001] along [001], in 43.5 Å² and 120 atoms; the film is strained by +2.0% and +0.9% in the plane and −0.6% along its normal", "values": {"valence_offset_eV": 0.48, "conduction_offset_eV": 0.6, "work_of_separation_J_per_m2": 2.52, "shortest_distance_across_A": 1.9, "interface_dipole_eV": 1.29, "alignment": "staggered (type II), with the lower conduction edge in LaRhO₃ and the higher valence edge in AlP"}, "standard_errors": {}, "definitions": {"valence_offset_eV": "The film's valence edge less the substrate's.", "conduction_offset_eV": "The film's conduction edge less the substrate's.", "work_of_separation_J_per_m2": "The energy to part the interface into two relaxed slabs, with the film still strained.", "shortest_distance_across_A": "The shortest distance between an atom of the substrate and one of the film.", "interface_dipole_eV": "How far joining raises the film's levels against the substrate's, from where a common vacuum level puts them."}, "search": ["the learned potential PET-MAD, with D3's dispersion, relaxed 32 placings of 2 pairs of endings, and has a work of separation of 2.55 J/m² for this one", "LaRhO₃ ends, before relaxing and in one cell of its face, in O₂, LaO at 0.9 Å, Rh₂O at 1.2 Å, La at 1.5 Å", "AlP ends, before relaxing and in one cell of its face, in AlP, AlP at 1.9 Å"], "other_endings": ["in the same DFT with LaRhO₃ ending in O, O at 0.6 Å, LaO at 1.5 Å, Rh₂O at 1.8 Å (the cut goes through a plane of O₂, and leaves it partly filled, with O), which ranks 0.34 J/m² behind: valence offset +0.08 eV, conduction offset +0.19 eV, dipole +0.20 eV and work of separation 2.29 J/m², with a bare ionisation energy of 6.24 eV for LaRhO₃ and P–O nearest across (its joined cell's furthest atom, of O, moved 0.66 Å; less sure, for a rearranged bare slab)"], "bonding": "shortest distance across 1.90 Å (Al–O, the film's atom first); contacts within 1.17 times their covalent radii and 0.7 Å of both atoms' shortest: Al–O 9.2 per nm² at 1.90–2.02 Å, P–Rh 4.6 per nm² at 2.41 Å", "structure": {"cell_A": [[5.514, 0.0, 0.0], [0.0, 7.881, 0.0], [0.0, 0.0, 53.76]], "symbols": "O O La O Rh Rh O La O O O O La O Rh Rh O La O O O O La O Rh Rh O La O O O O La O Rh Rh O La O O O O La O Rh Rh O La O O O O La O Rh Rh O La O O O O La O Rh Rh O La O O O O La O Rh Rh O La O O Al P Al P Al P Al P Al P Al P Al P Al P Al P Al P Al P Al P Al P Al P Al P Al P Al P Al P Al P Al P", "substrate_atoms": 80, "positions_from_the_learned_potential_A": [[4.57, 3.78, 6.64], [4.58, 0.15, 6.64], [5.46, 5.91, 7.28], [2.37, 1.97, 7.45], [2.92, 0.08, 7.69], [2.91, 3.85, 7.69], [3.23, 5.91, 7.73], [5.48, 1.97, 7.8], [1.1, 4.31, 8.73], [1.1, 7.5, 8.73], [3.77, 3.63, 9.46], [3.77, 0.32, 9.46], [2.62, 5.91, 10.12], [0.52, 1.97, 10.21], [0.0, 0.0, 10.44], [0.0, 3.94, 10.44], [4.97, 5.91, 10.59], [2.8, 1.97, 10.85], [1.66, 4.32, 11.63], [1.66, 7.5, 11.63], [4.44, 3.55, 12.19], [4.44, 0.39, 12.19], [0.08, 5.91, 12.99], [2.22, 1.97, 13.2], [2.76, 0.0, 13.34], [2.76, 3.94, 13.34], [3.29, 5.91, 13.47], [5.43, 1.97, 13.68], [1.08, 4.33, 14.48], [1.08, 7.49, 14.48], [3.83, 3.55, 15.05], [3.83, 0.39, 15.05], [2.67, 5.91, 15.85], [0.54, 1.97, 16.07], [0.0, 0.0, 16.2], [0.0, 3.94, 16.2], [4.98, 5.91, 16.33], [2.84, 1.97, 16.54], [1.68, 4.33, 17.34], [1.68, 7.49, 17.34], [4.44, 3.55, 17.91], [4.44, 0.39, 17.91], [0.08, 5.91, 18.71], [2.22, 1.97, 18.93], [2.76, 0.0, 19.06], [2.76, 3.94, 19.06], [3.29, 5.91, 19.19], [5.43, 1.97, 19.4], [1.08, 4.33, 20.2], [1.08, 7.49, 20.2], [3.83, 3.55, 20.77], [3.83, 0.39, 20.77], [2.67, 5.91, 21.57], [0.54, 1.97, 21.79], [0.0, 0.0, 21.92], [0.0, 3.94, 21.92], [4.98, 5.91, 22.05], [2.84, 1.97, 22.26], [1.68, 4.33, 23.06], [1.68, 7.49, 23.06], [4.42, 3.52, 23.64], [4.43, 0.41, 23.65], [0.08, 5.92, 24.4], [2.11, 1.97, 24.64], [2.71, 0.03, 24.78], [2.7, 3.91, 24.79], [3.28, 5.91, 24.88], [5.34, 1.98, 25.18], [1.01, 4.27, 25.87], [1.01, 7.56, 25.87], [3.69, 3.45, 26.57], [3.7, 0.48, 26.57], [2.7, 5.9, 27.22], [0.44, 1.97, 28.14], [5.42, 7.88, 27.7], [5.41, 3.94, 27.7], [5.01, 5.91, 27.82], [2.82, 1.96, 28.13], [1.52, 4.49, 28.75], [1.52, 7.33, 28.75], [2.6, 7.88, 46.53], [1.51, 5.91, 47.12], [0.25, 5.91, 45.12], [4.4, 7.88, 45.05], [2.99, 7.88, 43.11], [1.62, 5.91, 43.15], [0.25, 5.91, 41.21], [4.4, 7.88, 41.21], [3.01, 7.88, 39.29], [1.65, 5.91, 39.29], [0.25, 5.91, 37.37], [4.4, 7.88, 37.37], [3.01, 7.88, 35.45], [1.65, 5.91, 35.45], [0.23, 5.91, 33.55], [4.4, 0.01, 33.53], [2.94, 7.81, 31.65], [1.61, 5.91, 31.67], [0.54, 5.91, 29.51], [4.48, 7.86, 29.91], [2.6, 3.94, 46.53], [1.51, 1.97, 47.12], [0.25, 1.97, 45.12], [4.4, 3.94, 45.05], [2.99, 3.94, 43.11], [1.62, 1.97, 43.15], [0.25, 1.97, 41.21], [4.4, 3.94, 41.21], [3.01, 3.94, 39.29], [1.65, 1.97, 39.29], [0.25, 1.97, 37.37], [4.4, 3.94, 37.37], [3.01, 3.94, 35.45], [1.65, 1.97, 35.45], [0.25, 1.97, 33.53], [4.4, 3.93, 33.54], [2.94, 4.0, 31.65], [1.73, 1.97, 31.64], [0.08, 1.98, 29.99], [4.48, 3.97, 29.91]], "relaxed_positions_A": [[4.57, 3.78, 6.64], [4.58, 0.15, 6.64], [5.46, 5.91, 7.28], [2.37, 1.97, 7.45], [2.92, 0.08, 7.69], [2.91, 3.85, 7.69], [3.23, 5.91, 7.73], [5.48, 1.97, 7.8], [1.1, 4.31, 8.73], [1.1, 7.5, 8.73], [3.77, 3.63, 9.46], [3.77, 0.32, 9.46], [2.62, 5.91, 10.12], [0.52, 1.97, 10.21], [0.0, 0.0, 10.44], [0.0, 3.94, 10.44], [4.97, 5.91, 10.59], [2.8, 1.97, 10.85], [1.66, 4.32, 11.63], [1.66, 7.5, 11.63], [4.44, 3.55, 12.19], [4.44, 0.39, 12.19], [0.08, 5.91, 12.99], [2.22, 1.97, 13.2], [2.76, 0.0, 13.34], [2.76, 3.94, 13.34], [3.29, 5.91, 13.47], [5.43, 1.97, 13.68], [1.08, 4.33, 14.48], [1.08, 7.49, 14.48], [3.83, 3.55, 15.05], [3.83, 0.39, 15.05], [2.67, 5.91, 15.85], [0.54, 1.97, 16.07], [0.0, 0.0, 16.2], [0.0, 3.94, 16.2], [4.98, 5.91, 16.33], [2.84, 1.97, 16.54], [1.68, 4.33, 17.34], [1.68, 7.49, 17.34], [4.44, 3.55, 17.91], [4.44, 0.39, 17.91], [0.08, 5.91, 18.71], [2.22, 1.97, 18.93], [2.76, 0.0, 19.06], [2.76, 3.94, 19.06], [3.29, 5.91, 19.19], [5.43, 1.97, 19.4], [1.08, 4.33, 20.2], [1.08, 7.49, 20.2], [3.83, 3.55, 20.77], [3.83, 0.39, 20.77], [2.67, 5.91, 21.57], [0.54, 1.97, 21.79], [0.0, 0.0, 21.92], [0.0, 3.94, 21.92], [4.98, 5.91, 22.05], [2.84, 1.97, 22.26], [1.68, 4.33, 23.06], [1.68, 7.49, 23.06], [4.43, 3.53, 23.64], [4.43, 0.41, 23.64], [0.08, 5.91, 24.42], [2.13, 1.97, 24.64], [2.71, 0.03, 24.78], [2.71, 3.91, 24.78], [3.27, 5.91, 24.9], [5.34, 1.97, 25.18], [1.02, 4.24, 25.87], [1.02, 7.58, 25.87], [3.7, 3.46, 26.55], [3.7, 0.48, 26.55], [2.73, 5.91, 27.25], [0.42, 1.97, 28.13], [5.43, 7.88, 27.68], [5.43, 3.94, 27.68], [5.06, 5.91, 27.79], [2.82, 1.97, 28.12], [1.53, 4.48, 28.74], [1.53, 7.35, 28.74], [2.59, 7.88, 46.54], [1.5, 5.91, 47.13], [0.24, 5.91, 45.13], [4.39, 7.88, 45.05], [2.99, 7.88, 43.12], [1.62, 5.91, 43.15], [0.24, 5.91, 41.22], [4.4, 7.88, 41.22], [3.0, 7.88, 39.3], [1.64, 5.91, 39.3], [0.24, 5.91, 37.38], [4.4, 7.88, 37.38], [3.0, 7.88, 35.46], [1.64, 5.91, 35.46], [0.22, 5.91, 33.56], [4.4, 0.01, 33.53], [2.93, 7.82, 31.65], [1.6, 5.91, 31.69], [0.57, 5.91, 29.53], [4.5, 7.84, 29.91], [2.59, 3.94, 46.54], [1.5, 1.97, 47.13], [0.24, 1.97, 45.13], [4.39, 3.94, 45.05], [2.99, 3.94, 43.12], [1.62, 1.97, 43.15], [0.24, 1.97, 41.22], [4.4, 3.94, 41.22], [3.0, 3.94, 39.3], [1.64, 1.97, 39.3], [0.24, 1.97, 37.38], [4.4, 3.94, 37.38], [3.0, 3.94, 35.46], [1.64, 1.97, 35.46], [0.24, 1.97, 33.54], [4.4, 3.93, 33.53], [2.93, 4.0, 31.65], [1.73, 1.97, 31.65], [0.09, 1.97, 30.0], [4.5, 3.98, 29.91]], "largest_force_eV_per_A": 0.042}, "notes_on_the_results": {"warnings": ["Alone, the slab of LaRhO₃ has states deep in its gap, as a face that isn't fully reconstructed does. Its bare levels, the dipole and the work may therefore be far from a real surface's, and so may the line-up where the crystals hardly bond."]}, "run_times": ["structure search with the learned potential PET-MAD and D3 (120 atoms): 368 s on 16 vCPUs (AMD EPYC).", "r²SCAN+rVV10 potentials and edges of a bulk crystal in our DFT code, 2 runs (2 to 20 atoms): 6 to 12 s each on 16 vCPUs (AMD EPYC).", "HSE06 band edges of a bulk crystal in our DFT code (20 atoms): 7 s on 60 vCPUs (AMD EPYC).", "HSE06 band edges of a bulk crystal in our DFT code (2 atoms): 4 s on 16 vCPUs (AMD EPYC).", "r²SCAN+rVV10 relaxation of a slab in our DFT code, 5 runs (40 to 120 atoms): 48 to 214 s each on 16 vCPUs (AMD EPYC, Intel Xeon).", "r²SCAN+rVV10 single point of a slab in our DFT code, 5 runs (40 to 120 atoms): 19 to 117 s each on 16 vCPUs (AMD EPYC, Intel Xeon)."]}